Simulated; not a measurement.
{"property": "nucleation of a metal on a surface: a small cluster, flat against heaped", "metal": "Pd", "atoms": 6, "substrate": "bare cubic TaN(100), distorted", "series": ["Pd clusters on bare cubic TaN(100), distorted, by the number of atoms", "Clusters of 6 atoms on bare cubic TaN(100), distorted, by the metal", "Clusters of 6 Pd atoms, by the substrate"], "slab": "The slab was cut from the bulk crystal, with 3 atomic layers. The lowest is held at the bulk's places. Its cell has 96 atoms. Real cubic TaN has vacancies. This perfect, thin slab distorts, which in r²SCAN+rVV10 lifts one top N in four and lowers the energy by about 0.17 eV for each top Ta. That pattern is this cell's, not a measured one, and another functional or an adsorbate can change it. ", "method": "Plane-wave PAW DFT, with a dipole correction, a 3×3 k-mesh and 0.15 eV of Gaussian smearing, from which the energies are extrapolated to none. PBEsol (cutoff 510 eV) chose the structures. r²SCAN+rVV10 (510 eV) and RPBE (510 eV) relaxed those again wherever they give a value, with no wider search. All are on r²SCAN+rVV10's lattice. In the DFT code each final energy had a search for lower electronic states with collinear spins, which doesn't try every magnetic order. There is no spin–orbit, zero-point or thermal term, and no vibrations were calculated. The free atom is in each method's lowest state, which needn't be the real atom's.", "search": "The learned potentials PET-MAD-S v1.6.0 and PET-OMat-S v1.0.0 (with D3) and a third one relaxed 510 random, grown and altered starts, and any that split or came within 4.3 Å of its periodic image was dropped. PBEsol at 450 eV on a 2×2 k-mesh shifted off Γ began to relax 24 of their low structures, and went on with 9, of which 5 had the full settings. A potential also chose some of the relaxations' steps, but every structure here ends on DFT's own forces (at most 0.06 eV/Å, or 0.08 in the other relaxed methods). In r²SCAN+rVV10 and RPBE the lone adatom is a lower one, at another site or spin than the one that is printed, from a separate search for its diffusion in the same cell. The clusters had no such search, so that is left out of the agreement on the binding's sign.", "definitions": "A cluster is heaped if an atom sits on top of others, or stands over 1.2 Å above one and clearly further from the slab, so an upright one counts. Any other is called flat, and can be tilted, puckered or even three-dimensional. Either may be a saddle. One under which a bond of the slab has parted counts apart, as reacted. Reactions, alloying and defects weren't searched for. But for their difference, the energies are of the lower of flat and heaped, and a positive binding is a gain.", "known_errors": "This method missed our own marks against measurements. In r²SCAN+rVV10, dimers' binding on metals had a median error of 47% (0.09 eV; always guessing the measured median gives 34%), too strong in 6 of 14, with the right sign in 10 of 11 changes over 0.1 eV. Lone atoms' binding, nearly all on metals, had a median error of 26% (0.53 eV; always guessing the measured median gives 15%), too strong in 21 of 26, with the right sign in 48 of 62 changes over 0.1 eV. Whether the flat cluster of six is the lower gave the observed wetting in 50 of 59 pairs, and wrongly said 'wets' in 9 and 'does not wet' in 0, while guessing that metals alone are wetted gets 50. No nitride, silica or passivated face was among these. A search of twice the effort from another seed, on 25 random pairs of this sort, ended over 0.1 eV lower for 8 of 129 structures and as much higher for 1 (by at most 1.2 eV, or 11% of that one's binding against free atoms). It found 6 forms that the first hadn't, and missed 3. With a denser mesh (and a metal one layer thicker) or a wider sheet, the binding per atom of 12 clusters of four against free atoms moved by at most 0.09 eV (2%). Heaped less flat moved by at most 0.11 eV (10% of its mean size), but for one case whose new search missed the lowest heap, by 2.0 eV.", "doubts": ["Bulk Pd is magnetic in r²SCAN+rVV10 and RPBE, which the real metal isn't.", "Some of these results are doubtful; see the notes after them."], "energies_eV": {"heaped less flat, for the whole cluster (positive if flat is lower)": {"PBEsol": 0.4, "RPBE": 0.62}, "binding per atom, against lone adatoms": {"PBEsol": 0.6, "r²SCAN+rVV10": 0.67, "RPBE": 0.54}, "binding of the last atom, against a lone adatom": {"PBEsol": 0.91, "r²SCAN+rVV10": 0.9, "RPBE": 0.73}, "energy per atom over the bulk metal": {"PBEsol": 0.5, "r²SCAN+rVV10": 0.43, "RPBE": 0.15}, "binding per atom, against free atoms": {"PBEsol": 3.95, "r²SCAN+rVV10": 4.01, "RPBE": 2.94}, "binding against two clusters, of 4 and 2 atoms": {"PBEsol": 1.13, "r²SCAN+rVV10": 1.68, "RPBE": 1.61}, "binding against two clusters, of 3 and 3 atoms": {"PBEsol": 1.39, "r²SCAN+rVV10": 1.62, "RPBE": 1.78}}, "agreement_on_the_sign": {"heaped less flat, for the whole cluster (positive if flat is lower)": "all 2 methods agree"}, "changes_of_form": ["In r²SCAN+rVV10 the heaped cluster became flat."], "reacted_over_the_lowest_intact_in_PBEsol_eV": -0.51, "structures_in_PBEsol": {"surface_cell_ang": [[12.41, 0.0], [0.0, 12.41]], "flat": {"shape": "planar", "raised_atoms": 0, "distances_between_neighbours_ang": [2.64, 2.65, 2.66, 2.66, 2.68, 2.7, 2.73, 2.74], "each_atom's_nearest_in_the_slab_ang": ["Ta 2.59, Ta 2.75, N 2.81", "Ta 2.66, N 2.70, Ta 2.70", "Ta 2.65, Ta 2.66, N 2.81", "N 2.63, Ta 2.64, Ta 2.66", "Ta 2.58, N 2.71, Ta 2.75, N 2.95", "Ta 2.57, N 2.80, Ta 2.83, N 2.84"], "heights_over_the_clean_slab's_highest_atom_but_H_ang": [2.1, 2.08, 2.09, 2.04, 1.94, 1.92], "largest_move_of_a_slab_atom_but_H_ang": 0.67, "bader_charge_e": -2.14, "atoms'_Hirshfeld_moments_muB": [0.0, 0.0, 0.0, 0.0, 0.0, 0.0], "moment_of_the_cell_muB": 0.0, "work_function_eV": 4.07, "binding_within_the_cluster_lifted_off_and_frozen_eV": 10.18, "binding_of_that_frozen_cluster_to_the_slab_eV": 13.51, "distance_to_its_periodic_image_ang": 7.5, "atoms_from_its_middle_ang": ["Pd -2.06 0.42 0.08", "Pd 0.24 -1.07 0.05", "Pd -0.58 2.72 0.06", "Pd 1.62 1.26 0.01", "Pd 2.89 -1.08 -0.09", "Pd -2.12 -2.25 -0.11"], "nearest_slab_atoms_ang": ["Ta -3.42 -2.33 -2.32", "Ta 2.74 -2.34 -2.33", "Ta -0.28 0.80 -1.76", "N 1.26 2.27 -2.39", "Ta -0.22 3.88 -2.30", "Ta 2.84 0.62 -2.26", "N 1.16 -0.71 -2.45", "Ta -0.27 -2.35 -2.26", "N 4.47 -0.84 -2.28", "Ta -3.40 0.65 -2.32", "N -1.82 -4.00 -2.28", "N -1.81 2.26 -2.43", "N -1.75 -0.73 -2.47"]}, "heaped": {"shape": "three-dimensional", "raised_atoms": 1, "distances_between_neighbours_ang": [2.61, 2.61, 2.63, 2.64, 2.7, 2.76, 2.87, 3.0, 3.06, 3.19], "each_atom's_nearest_in_the_slab_ang": ["Ta 2.55, N 2.57, Ta 2.80, N 2.93", "N 2.09", "Ta 2.65", "N 2.36, Ta 2.59", "N 2.12", "N 2.25, Ta 2.49"], "heights_over_the_clean_slab's_highest_atom_but_H_ang": [1.88, 1.63, 2.55, 1.84, 1.7, 1.98], "largest_move_of_a_slab_atom_but_H_ang": 0.54, "bader_charge_e": -1.66, "atoms'_Hirshfeld_moments_muB": [0.0, 0.0, 0.0, 0.0, 0.0, 0.0], "moment_of_the_cell_muB": 0.0, "work_function_eV": 4.2, "binding_within_the_cluster_lifted_off_and_frozen_eV": 10.77, "binding_of_that_frozen_cluster_to_the_slab_eV": 12.52, "distance_to_its_periodic_image_ang": 7.7, "atoms_from_its_middle_ang": ["Pd -0.48 2.50 -0.05", "Pd -1.03 -2.23 -0.30", "Pd -0.02 -0.01 0.62", "Pd -2.49 0.61 -0.09", "Pd 2.21 1.05 -0.23", "Pd 1.80 -1.91 0.05"], "nearest_slab_atoms_ang": ["N -0.66 -2.32 -2.35", "N 2.40 0.74 -2.32", "N 2.40 -2.31 -2.09", "N -3.89 0.77 -1.98", "Ta 0.75 -0.66 -1.83", "Ta 0.87 2.38 -2.20", "N -0.72 3.98 -2.14", "Ta -2.39 -0.84 -2.23", "Ta -2.28 2.35 -2.19", "Ta -2.38 -3.86 -2.28", "N -0.71 0.74 -2.38", "Ta 3.90 2.40 -2.31", "Ta 0.93 -3.90 -2.28", "Ta 3.93 -0.86 -2.32", "N -3.93 -2.34 -2.00", "N 2.37 3.94 -2.00"]}, "reacted": {"shape": "three-dimensional", "distances_between_neighbours_ang": [2.65, 2.66, 2.74, 2.74, 2.75, 2.76, 2.77, 2.78, 2.79, 2.8], "each_atom's_nearest_in_the_slab_ang": ["N 2.01", "Ta 2.53, Ta 2.66", "N 2.47, Ta 2.69, Ta 2.70", "N 2.47, Ta 2.68, Ta 2.70", "N 2.01", "Ta 2.59"], "heights_over_the_clean_slab's_highest_atom_but_H_ang": [1.48, 2.17, 1.93, 1.93, 1.5, 3.12], "slab_bonds_parted": {"N–Ta": 3, "Ta–Ta": 1}, "largest_move_of_a_slab_atom_but_H_ang": 1.19, "bader_charge_e": -2.04, "atoms'_Hirshfeld_moments_muB": [0.0, 0.0, 0.0, 0.0, 0.0, 0.0], "moment_of_the_cell_muB": 0.0, "work_function_eV": 4.24, "distance_to_its_periodic_image_ang": 7.9, "atoms_from_its_middle_ang": ["Pd -1.81 -1.42 -0.54", "Pd 2.35 0.02 0.15", "Pd 0.77 2.26 -0.09", "Pd 0.80 -2.23 -0.09", "Pd -1.83 1.39 -0.52", "Pd -0.27 0.00 1.10"], "nearest_slab_atoms_ang": ["N -2.36 -1.72 -2.45", "N -2.29 1.76 -2.45", "N 1.24 -1.58 -2.43", "N 1.21 1.58 -2.43", "Ta 2.90 -0.01 -2.33", "Ta 0.21 0.00 -1.45", "Ta -0.49 3.21 -2.28", "Ta -0.46 -3.24 -2.25", "Ta -3.71 0.04 -2.36", "Ta 2.51 3.19 -2.32", "Ta 2.58 -3.17 -2.36", "N 1.03 4.71 -2.04", "N 1.06 -4.70 -2.02", "Ta -3.76 3.22 -2.45", "Ta -3.78 -3.23 -2.45"]}}, "lone_adatom": {"binding_against_the_free_atom_eV": {"PBEsol": 3.35, "r²SCAN+rVV10": 3.34, "RPBE": 2.4}, "in_PBEsol": {"each_atom's_nearest_in_the_slab_ang": ["N 2.04"], "heights_over_the_clean_slab's_highest_atom_but_H_ang": [1.58], "largest_move_of_a_slab_atom_but_H_ang": 0.21, "bader_charge_e": -0.36, "atoms'_Hirshfeld_moments_muB": [0.0], "moment_of_the_cell_muB": 0.0, "work_function_eV": 3.56}}, "free_atom's_unpaired_electrons": {"PBEsol": 0.0, "r²SCAN+rVV10": 0.0, "RPBE": 0.0}, "bulk_metal_cohesive_energy_eV": {"PBEsol": 4.44, "r²SCAN+rVV10": 4.44, "RPBE": 3.09}, "clean_slab_in_PBEsol": {"work_function_eV": 3.39}, "other_runs": "Those of the lone adatom, the clean slab and the other references are in this pair's record of two atoms, and each smaller cluster's in its own.", "notes_on_the_results": {"doubts": ["With 5 and 6 Pd a reacted structure lies lower in PBEsol, so the intact ones that the energies use are only metastable.", "The clean slab is magnetic in r²SCAN+rVV10, which may be an artefact, and the energies there include whatever of that magnetism the metal quenches."]}, "run_times": ["relaxations with a learned potential, and not DFT, 5 runs (102 atoms): 2 to 44 s each on one shared H100.", "search for a cluster's structures on the learned potential PET-MAD-S v1.6.0 (102 atoms): 426 s on 8 vCPUs (Intel Xeon).", "search for a cluster's structures on the learned potential PET-OMat-S v1.0.0 (102 atoms): 430 s on 8 vCPUs (Intel Xeon).", "PBEsol points of a first look at a cluster, in the DFT code, 13 runs (102 atoms): 136 to 566 s each on 8 vCPUs (AMD EPYC, AMD EPYC 9755, Intel Xeon).", "PBEsol points of a first look at a cluster (first steps chosen on PET-MAD-S v1.6.0, corrected to them), in the DFT code, 6 runs (102 atoms): 183 to 242 s each on 8 vCPUs (AMD EPYC 9755).", "PBEsol points of a first look at a cluster (first steps chosen on PET-OMat-S v1.0.0, corrected to them), in the DFT code, 5 runs (102 atoms): 195 to 590 s each on 8 vCPUs (AMD EPYC 9755, Intel Xeon).", "PBEsol points that relax a cluster (first steps chosen on PET-OMat-S v1.0.0, corrected to them), in the DFT code, 3 runs (102 atoms): 174 to 627 s each on 8 vCPUs (AMD EPYC 9755, Intel Xeon).", "PBEsol points that relax a cluster, in the DFT code, 3 runs (102 atoms): 142 to 286 s each on 8 vCPUs (AMD EPYC).", "PBEsol points that relax a cluster (first steps chosen on PET-MAD-S v1.6.0, corrected to them), in the DFT code, 2 runs (102 atoms): 424 to 518 s each on 8 vCPUs (AMD EPYC 9755).", "PBEsol points that relax a cluster, with the search for lower states (first steps chosen on PET-OMat-S v1.0.0, corrected to them), in the DFT code, 2 runs (102 atoms): 986 to 3,551 s each on 32 vCPUs (AMD EPYC, Intel Xeon).", "PBEsol points that relax a cluster, with the search for lower states, in the DFT code (102 atoms): 2,248 s on 32 vCPUs (Intel Xeon).", "PBEsol points that relax a cluster, with the search for lower states (first steps chosen on PET-MAD-S v1.6.0, corrected to them), in the DFT code, 2 runs (102 atoms): 1,184 to 1,665 s each on 32 vCPUs (AMD EPYC 9755, Intel Xeon).", "r²SCAN+rVV10 points that relax a cluster, with the search for lower states, in the DFT code (102 atoms): 3,026 s on 32 vCPUs (AMD EPYC).", "RPBE points that relax a cluster, with the search for lower states, in the DFT code (102 atoms): 10,182 s on 32 vCPUs (Intel Xeon).", "PBEsol single points of a cluster lifted off its slab, with the search for lower states, in the DFT code, 2 runs (6 atoms): 70 to 109 s each on 8 vCPUs (AMD EPYC, Intel Xeon).", "r²SCAN+rVV10 points that relax a cluster, with the search for lower states (first steps chosen on PET-MAD-S v1.6.0, corrected to them), in the DFT code (102 atoms): 6,137 s on 32 vCPUs (AMD EPYC).", "RPBE points that relax a cluster, with the search for lower states (first steps chosen on PET-MAD-S v1.6.0, corrected to them), in the DFT code (102 atoms): 1,483 s on 32 vCPUs (AMD EPYC)."]}